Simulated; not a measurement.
{"material": "Fm-3m NbN(100) on R-3m Bi₂Te₂S(0001)", "family": "metals on semiconductors and insulators", "design": {"substrate": "Bi2Te2S", "film": "NbN", "fit": 1}, "method": "One abrupt interface between two stoichiometric slabs in vacuum, at 0 K, with the film strained to the substrate. Indices are on the axes of each space group's standard setting. Each crystal was relaxed beforehand in r²SCAN+rVV10 in VASP. The learned potential PET-MAD ranked its faces and endings, and with D3 chose the arrangement, and but for magnetic metals and some other magnets set the film's thinning and inner displacements and each slab's far face, which DFT holds as they are. r²SCAN+rVV10 in our DFT code (PAW, 480 eV, dipole correction) relaxed up to 6 Å on each side of the interface, and the same atoms of each slab alone, for up to three pairs of endings. The values are those of the pair with the highest work of separation less the cost of its two cuts, which is the potential's less what the bare slabs gain in DFT. Band edges are those of the unstrained bulk crystals in HSE06, plus any spin–orbit shift, lined up by the atoms' potentials in each slab's middle, and followed to the interface along any field there. The spin–orbit shifts of Bi₂Te₂S are HSE06's own, on that build. They're how far the whole zone's edges move, against the mean potential, when the coupling is turned on.", "check_against_measurements": {"summary": "The barriers were compared with published measurements on 249 pairs, whatever face was measured and with a pair's two barriers related by its measured gap, and were 0.45 eV off for electrons and 0.53 for holes (root mean square), with the largest misses on wide gaps. Their differences between two substrates under one metal beat predicting none, though for electrons only narrowly without the gaps of over 5 eV, but those between two metals on one substrate didn't: they were 0.44 eV off against 0.38, though 70% of those measured at 0.2 eV or more had the right sign. The works were compared with those of 62 pairs, mostly from liquid drops on ceramics or glass and then raised by 28% (the median by which the solid metals' calculated surface energies exceed their liquids' measured surface tensions), and were 0.76 J/m² too high on average, most of all on nitrides, SiC and diamond, and their differences were worse than predicting none (1.04 against 0.54 J/m²). The dipole is unchecked. Where two metals' barriers were calculated to differ by 0.65 eV or more, the measured difference was typically a third of that, so a ranking of metals is the calculation's, and may not hold in real contacts. The 25 electron barriers that were calculated at 0.6 eV or less, with 1.5 eV or more for holes, were 0.5 eV too low on average. About a fifth of the library was added after this comparison: most of its magnets, ordered alloys and semimetals, every crystal of over 24 atoms, and those with Pr, Nd or a noble gas. Eleven electron barriers with those metals, seven of them Cr's, were then 0.77 eV off, or 0.43 without Cr on BN, which was 2.2 eV too low. Three more were stopped unfinished.", "properties": {"electron barrier": {"bar": "missed, with an error in a change of substrate of 0.63 eV, against a bar of 0.40 and 1.31 for predicting no change", "least_change_taken_as_resolved": "0.65 eV"}, "hole barrier": {"bar": "missed, with an error in a change of substrate of 0.80 eV, against a bar of 0.40 and 1.71 for predicting no change", "least_change_taken_as_resolved": "0.8 eV"}}, "failed": {"a barrier's change between two metals on one substrate": "an error of 0.44 eV, against a bar of 0.40 and 0.38 for predicting no change", "work of separation": "an error in a change of 1.04 J/m², against a bar of 0.45 and 0.54 for predicting no change"}}, "known_limit": "Against measurements of liquid metals on crystals with a gap, this method's works of separation did worse than predicting no change. They are those of ideal, clean faces, and can be many times the measured ones, above all on diamond, SiC and nitrides. Our DFT code often warns that a k-mesh, which is shifted off Γ, lacks the crystal's symmetry. For 107 bulk crystals with that warning, the HSE06 gaps were within 0.1 eV of VASP's. Its effect on the slabs is untested.", "warnings": ["Nothing tests how far the two crystals would react in time, or whether this interface could be grown. Other faces, endings or oxygen contents can give very different values."], "caution": "Some of these results are doubtful; see the notes after them.", "substrate": {"formula": "Bi2Te2S", "space_group": "R-3m", "lattice_lengths_A": [4.259, 4.259, 30.581], "face": "(0001)", "cells_in_the_ending": 1, "outer_planes_before_relaxing": "Te, Bi at 1.8 Å", "on_the_relaxed_bare_face": "each element's outermost atom lies at a depth of 0.0 Å for Te, 1.8 Å for Bi and 3.5 Å for S", "hse06_gap_eV": 0.14, "r2scan_rvv10_gap_without_spin_orbit_coupling_eV": 0.61, "spin_orbit_coupling_included": true, "bare_ionisation_energy_eV": 5.34, "bare_electron_affinity_eV": 5.2}, "film": {"formula": "NbN", "space_group": "Fm-3m", "lattice_lengths_A": [4.404, 4.404, 4.404], "face": "(100)", "cells_in_the_ending": 1, "outer_planes_before_relaxing": "NbN, NbN at 2.2 Å", "on_the_relaxed_bare_face": "each element's outermost atom lies at a depth of 0.0 Å for N and 0.4 Å for Nb", "note": "The lattice lengths are the unstrained crystal's, and the bare levels the strained film's.", "bare_work_function_eV": 3.17}, "fit": "5 cells of NbN(100) on 3 of Bi₂Te₂S(0001), with [001] along [1-210], in 47.1 Å² and 105 atoms; the film is strained by +0.5% and −3.3% in the plane and +0.8% along its normal", "values": {"electron_barrier_eV": null, "hole_barrier_eV": null, "work_of_separation_J_per_m2": 0.63, "shortest_distance_across_A": 3.09, "interface_dipole_eV": null}, "standard_errors": {"electron_barrier_eV": null, "hole_barrier_eV": null, "interface_dipole_eV": null}, "definitions": {"electron_barrier_eV": "The substrate's conduction edge less the Fermi level.", "hole_barrier_eV": "The Fermi level less the substrate's valence edge.", "work_of_separation_J_per_m2": "The energy to part the interface into two relaxed slabs, with the film still strained.", "shortest_distance_across_A": "The shortest distance between an atom of the substrate and one of the film.", "interface_dipole_eV": "How far joining raises the film's levels against the substrate's, from where a common vacuum level puts them.", "standard_errors": "Rough allowances for tied endings, a field in a slab, charge in r²SCAN's bands or a semimetal's gap on the k-mesh. They aren't statistical, and leave out the method's own error."}, "search": ["the learned potential PET-MAD, with D3's dispersion, relaxed 32 placings, and has a work of separation of 0.75 J/m² for this one", "Bi₂Te₂S ends, before relaxing and in one cell of its face, in Te, Bi at 1.8 Å", "NbN ends, before relaxing and in one cell of its face, in NbN, NbN at 2.2 Å"], "other_endings": [], "bonding": "shortest distance across 3.09 Å (Nb–Te, the film's atom first); contacts within 1.17 times their covalent radii and 0.7 Å of both atoms' shortest: Nb–Te 4.2 per nm² at 3.09 Å", "structure": {"cell_A": [[4.259, 0.0, 0.0], [-2.13, 11.066, 0.0], [0.0, 0.0, 56.0]], "symbols": "Te Bi S Bi Te Te Bi S Bi Te Te Bi S Bi Te Te Bi S Bi Te Te Bi S Bi Te Te Bi S Bi Te Te Bi S Bi Te Te Bi S Bi Te Te Bi S Bi Te Nb N Nb N Nb N Nb N Nb N Nb N Nb N Nb N Nb N Nb N Nb N Nb N Nb N Nb N Nb N Nb N Nb N Nb N Nb N Nb N Nb N Nb N Nb N Nb N Nb N Nb N Nb N Nb N Nb N Nb N", "substrate_atoms": 45, "positions_from_the_learned_potential_A": [[2.14, 3.69, 7.15], [2.13, 1.24, 8.92], [0.0, 2.46, 10.67], [2.13, 3.69, 12.39], [2.13, 1.23, 14.17], [-0.0, 2.46, 17.35], [0.0, 0.0, 19.12], [2.13, 1.23, 20.85], [-0.0, 2.46, 22.58], [0.0, 0.0, 24.36], [2.13, 1.23, 27.54], [0.0, 2.46, 29.32], [4.25, 0.01, 31.07], [2.12, 1.24, 32.71], [-0.01, 2.45, 34.5], [0.01, 7.38, 7.15], [0.01, 4.92, 8.92], [2.13, 6.15, 10.67], [-0.0, 7.38, 12.39], [0.0, 4.92, 14.17], [2.13, 6.15, 17.35], [2.13, 3.69, 19.12], [-0.0, 4.92, 20.85], [2.13, 6.15, 22.58], [2.13, 3.69, 24.36], [-0.0, 4.92, 27.54], [2.13, 6.15, 29.32], [2.12, 3.68, 31.13], [-0.01, 4.92, 32.76], [2.13, 6.22, 34.57], [0.01, 0.0, 7.15], [2.13, 8.61, 8.92], [0.0, 9.84, 10.67], [2.13, 11.07, 12.39], [2.13, 8.61, 14.17], [-0.0, 9.84, 17.35], [0.0, 7.38, 19.12], [2.13, 8.61, 20.85], [-0.0, 9.84, 22.58], [0.0, 7.38, 24.36], [2.13, 8.61, 27.54], [0.0, 9.84, 29.32], [-0.0, 7.37, 31.07], [2.12, 8.6, 32.73], [-0.01, 9.77, 34.56], [2.11, 0.13, 48.56], [-0.02, 0.13, 48.85], [4.23, 0.14, 46.63], [2.1, 0.14, 46.42], [2.1, 0.13, 44.25], [4.23, 0.13, 44.25], [-0.01, 0.1, 42.15], [2.12, 0.31, 41.95], [2.12, 0.28, 39.66], [-0.01, 0.13, 39.88], [-0.01, 0.22, 37.71], [2.12, 0.29, 37.44], [2.11, 4.56, 48.56], [-0.02, 4.56, 48.85], [-0.03, 4.56, 46.63], [2.1, 4.56, 46.42], [2.1, 4.56, 44.25], [-0.03, 4.56, 44.25], [-0.02, 4.55, 42.15], [2.11, 4.77, 41.95], [2.11, 4.76, 39.67], [-0.02, 4.55, 39.89], [-0.01, 4.68, 37.72], [2.12, 4.59, 37.48], [-0.02, 2.34, 48.56], [2.11, 2.34, 48.85], [2.1, 2.35, 46.63], [-0.03, 2.35, 46.42], [-0.03, 2.34, 44.25], [2.1, 2.34, 44.25], [2.11, 2.58, 42.15], [-0.02, 2.32, 41.98], [-0.02, 2.31, 39.73], [2.11, 2.52, 39.9], [2.12, 2.43, 37.74], [-0.01, 2.45, 37.59], [2.11, 8.98, 48.56], [-0.02, 8.98, 48.85], [-0.03, 8.99, 46.63], [2.1, 8.99, 46.42], [2.1, 8.98, 44.25], [-0.03, 8.98, 44.25], [-0.05, 9.13, 42.15], [2.07, 9.05, 41.89], [2.1, 9.06, 39.6], [-0.04, 9.05, 39.81], [-0.01, 9.2, 37.6], [2.12, 9.07, 37.42], [-0.02, 6.77, 48.56], [2.11, 6.77, 48.85], [2.1, 6.77, 46.63], [-0.03, 6.77, 46.42], [-0.03, 6.77, 44.25], [2.1, 6.77, 44.25], [2.12, 6.95, 42.14], [-0.01, 6.84, 41.95], [-0.02, 6.78, 39.62], [2.11, 6.92, 39.84], [2.12, 6.78, 37.61], [-0.01, 6.89, 37.43]], "relaxed_positions_A": [[2.14, 3.69, 7.15], [2.13, 1.24, 8.92], [0.0, 2.46, 10.67], [2.13, 3.69, 12.39], [2.13, 1.23, 14.17], [0.0, 2.46, 17.35], [0.0, 0.0, 19.12], [2.13, 1.23, 20.85], [0.0, 2.46, 22.58], [0.0, 0.0, 24.36], [2.13, 1.23, 27.54], [0.0, 2.46, 29.32], [4.25, 0.02, 31.06], [2.12, 1.25, 32.72], [-0.02, 2.44, 34.55], [0.01, 7.38, 7.15], [0.01, 4.92, 8.92], [2.13, 6.15, 10.67], [0.0, 7.38, 12.39], [0.0, 4.92, 14.17], [2.13, 6.15, 17.35], [2.13, 3.69, 19.12], [0.0, 4.92, 20.85], [2.13, 6.15, 22.58], [2.13, 3.69, 24.36], [0.0, 4.92, 27.54], [2.13, 6.15, 29.32], [2.13, 3.71, 31.17], [-0.0, 4.92, 32.79], [2.13, 6.22, 34.6], [0.01, 0.0, 7.15], [2.13, 8.61, 8.92], [0.0, 9.84, 10.67], [2.13, 11.07, 12.39], [2.13, 8.61, 14.17], [0.0, 9.84, 17.35], [0.0, 7.38, 19.12], [2.13, 8.61, 20.85], [0.0, 9.84, 22.58], [0.0, 7.38, 24.36], [2.13, 8.61, 27.54], [0.0, 9.84, 29.32], [-0.0, 7.35, 31.07], [2.12, 8.58, 32.74], [-0.01, 9.79, 34.53], [2.12, 0.21, 48.59], [-0.01, 0.21, 48.89], [4.24, 0.22, 46.67], [2.11, 0.22, 46.46], [2.11, 0.21, 44.29], [4.24, 0.21, 44.29], [-0.0, 0.16, 42.2], [2.12, 0.34, 41.97], [2.12, 0.32, 39.68], [-0.01, 0.25, 39.94], [-0.01, 0.29, 37.75], [2.12, 0.38, 37.35], [2.12, 4.64, 48.59], [-0.01, 4.64, 48.89], [-0.02, 4.64, 46.67], [2.11, 4.65, 46.46], [2.11, 4.64, 44.29], [-0.02, 4.64, 44.29], [-0.01, 4.59, 42.17], [2.12, 4.86, 41.98], [2.12, 4.88, 39.73], [-0.01, 4.6, 39.89], [-0.01, 4.8, 37.77], [2.12, 4.62, 37.48], [-0.01, 2.43, 48.59], [2.12, 2.43, 48.89], [2.11, 2.43, 46.67], [-0.02, 2.43, 46.46], [-0.02, 2.43, 44.29], [2.11, 2.43, 44.29], [2.12, 2.66, 42.19], [-0.01, 2.38, 42.02], [-0.0, 2.36, 39.79], [2.12, 2.59, 39.88], [2.12, 2.46, 37.76], [-0.01, 2.55, 37.63], [2.12, 9.07, 48.59], [-0.01, 9.07, 48.89], [-0.02, 9.07, 46.67], [2.11, 9.07, 46.46], [2.11, 9.07, 44.29], [-0.02, 9.07, 44.29], [0.01, 9.15, 42.22], [2.14, 9.15, 41.84], [2.12, 9.23, 39.62], [-0.01, 9.11, 39.78], [-0.01, 9.32, 37.58], [2.12, 9.12, 37.43], [-0.01, 6.85, 48.59], [2.12, 6.85, 48.89], [2.11, 6.86, 46.67], [-0.02, 6.86, 46.46], [-0.02, 6.85, 44.29], [2.11, 6.85, 44.29], [2.12, 7.08, 42.19], [-0.01, 6.88, 42.0], [-0.01, 6.83, 39.69], [2.12, 7.06, 39.85], [2.12, 6.81, 37.64], [-0.01, 7.03, 37.48]], "largest_force_eV_per_A": 0.069}, "notes_on_the_results": {"warnings": ["Spin–orbit coupling may close or invert Bi₂Te₂S's gap, so its edges may be out by a few tenths of an eV.", "The Fermi level has reached r²SCAN's own conduction band, whose carriers hold it back, so the barriers are less sure. The edges are read just behind the relaxed atoms.", "The comparison with measurements had no search of the whole zone, and took every spin–orbit shift from r²SCAN, so it doesn't test how the edges of Bi₂Te₂S are found here."], "why_null": "Values of electron_barrier_eV, hole_barrier_eV and interface_dipole_eV that aren't known to be sound are left out."}, "run_times": ["structure search with the learned potential PET-MAD and D3 (105 atoms): 178 s on 16 vCPUs (AMD EPYC).", "r²SCAN+rVV10 potentials and edges of a bulk crystal in our DFT code (5 atoms): 14 s on 16 vCPUs (AMD EPYC).", "HSE06 band edges of a bulk crystal in our DFT code (5 atoms): 16 s on 16 vCPUs (AMD EPYC).", "r²SCAN+rVV10 relaxation of a slab in our DFT code, 4 runs (45 to 105 atoms): 48 to 1,049 s each on 16 vCPUs (Intel Xeon).", "r²SCAN+rVV10 single point of a slab in our DFT code, 3 runs (45 to 105 atoms): 67 to 562 s each on 16 vCPUs (Intel Xeon).", "HSE06 band edges of Bi₂Te₂S, at listed points and over the zone, in our DFT code (5 atoms): 21 s on 16 vCPUs (Intel Xeon).", "HSE06 band edges of Bi₂Te₂S over the zone, without and with spin–orbit coupling, each started from r²SCAN, in our DFT code (5 atoms): 418 s on 16 vCPUs (Intel Xeon)."]}